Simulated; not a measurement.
{"formula": "ZrSnTe3", "space_group": "Pnma", "property": "Bader charges", "method": {"name": "r²SCAN+rVV10, with Bader's analysis of the density", "program": "our DFT code", "known_error": "In our tests on over 100 crystals, our DFT code's and VASP's mean charges of an element differed by 0.01 e in the median, and by about 0.3 e at most, in perchlorates, where our DFT code's match a calculation with all the electrons."}, "notes": ["Sites are numbered by element in the order of the structure's list, and are given only where an element's atoms differ by 0.05 e or more.", "A Bader charge is not an oxidation state: in a salt it's usually smaller, and in an alloy it also counts how the atoms share the space.", "Our own script averages the atoms' charges, and gives any maximum of the density on a bond between two like atoms of a non-metal or metalloid to those atoms.", "The values leave out spin–orbit coupling.", "The remaining notes are on the crystal's structure and ground state.", "The ground state's band edges weren't searched for again with spin–orbit coupling, so its gap with that may be too wide. The ground state's two gaps alone don't show whether spin–orbit coupling has inverted the bands.", "With spin–orbit coupling a gap in r²SCAN+rVV10 is usually too narrow, unless the bands are inverted, so it needn't be nearer the real one than the gap without."], "caution": "The crystal's structure or ground state is in some doubt; see the notes after the results.", "structure": {"cell": {"a": 10.411, "b": 4.1, "c": 15.469}, "sites": [["Zr", "4c", 0.1569, 0.25, 0.0465], ["Sn", "4c", 0.0573, 0.25, 0.6588], ["Te", "4c", 0.0151, 0.25, 0.8857], ["Te", "4c", 0.1692, 0.25, 0.4809], ["Te", "4c", 0.2647, 0.25, 0.2197]], "relaxed_in": "r²SCAN+rVV10", "starting_structure": "a guess, made by putting other elements into another crystal's structure, and relaxing or resizing it with learned potentials"}, "values": {"mean_charges_e": {"Zr": 1.79, "Sn": 0.68, "Te": -0.82}, "charges_of_unlike_sites_e": {"Te1": -0.94, "Te2": -0.84, "Te3": -0.69}, "mean_basin_volumes_Å3": {"Zr": 15.1, "Sn": 29.4, "Te": 40.2}}, "ground_state": {"method": "r²SCAN+rVV10", "program": "our DFT code", "energy_above_hull_meV_per_atom": 22, "magnetic_order": "none"}, "notes_on_the_results": {"notes": ["The remaining notes are on the crystal's structure and ground state.", "In r²SCAN+rVV10, a gap as narrow as this crystal's is often half the real one, or less."]}, "run_times": {"this_property": ["Our DFT code, r²SCAN+rVV10 single point with Bader charges (20 atoms, 60 k-points): 32 s on 16 vCPUs (AMD EPYC)."]}}